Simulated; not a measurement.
{"property": "how strain changes a point defect's energies", "host": "β-Si3N4", "formula": "Si3N4", "defect": "Si on a site of N", "symbol": "Si_N", "method": "Plane-wave PAW DFT, in a supercell of 168 sites with one k-point away from Γ, Gaussian smearing of 0.01 eV and no symmetry, at 0 K and without vibrations, dispersion or spin–orbit coupling. Each charge starts from its own lowest site, structure and spin, which a search of many sites, rebonded shapes and random moves had found in r²SCAN and HSE06, without strain and with an older build. HSE06 relaxed the atoms to 0.005 eV/Å without strain, and to 0.01 at each strain of the series. DD-r²SCAN and r²SCAN each moved the atoms again, without strain. Each method has its own lattice and elastic constants, and its cutoff's middle is 510 eV in HSE06, 570 eV in DD-r²SCAN and 570 eV in r²SCAN. DD-r²SCAN is a dielectric-dependent global hybrid on r²SCAN, whose 24.8% of exact exchange is the inverse of r²SCAN's optical permittivity. Each relaxed cell was searched for lower electronic states, with an open shell's net spin held. A strained one starts from the unstrained structure and magnetic order, so another form may come lower under strain. Dipoles come from the stress less the perfect supercell's, averaged over the defect's own symmetry. Charged formation energies have Kumagai and Oba's correction, with r²SCAN's static permittivity and its slope in the strain. Their dipoles take the band edge's own slope, in place of the program's estimated offset.", "known_error": "Against measurements, and as a share of their mean size, HSE06 missed the volumes of 12 dopants in Si, Ge, GaAs and diamond by 20% on average, the pressure shifts of 16 levels in Si, Ge, GaAs and InP by 19%, and the traceless dipoles of 6 defects in Si and diamond by 26%, with every clear sign right. Most of those levels' shifts are largely the band's own. No other host was checked, and so no oxide or nitride.", "definitions": "Strain and stress are positive in tension. The conventional cell's a lies along x and its b in the plane of x and y, and tensors are listed as xx, yy, zz, yz, xz and xy. The elastic dipole is minus the formation energy's slope in the strain, with the atoms' chemical potentials fixed. The relaxation volume is that energy's slope in the pressure, where 1 Å³ is 6.24 meV/GPa. It's the crystal's change of volume at a fixed number of sites. An atom's listed neighbours are only its nearest, and may leave out bonds that are over about a tenth longer. A charged defect's values depend on where its electrons go, and have the Fermi level tied to the valence band's top unless they name the conduction band. Where a strain splits either edge, dipoles and slopes take its mean, while the series takes the highest valence state and the lowest conduction one. Under biaxial strain the crystal is a film on the named plane with a free face, and under uniaxial stress a bar along the named direction with free sides, both by linear elasticity. Slopes are for the printed orientation under each equivalent plane or direction. The series takes at each sign the one that lowers the energy most, as if the defect could turn. Each charge is oriented and turned by itself, so the difference of two charges' printed slopes needn't be a level's. The values hold only for the printed form and its copies under the host's symmetry. Any form on an unlike site or along an unlike bond wasn't strained, though it can lie close in energy and have slopes of the other sign.", "notes": ["All the methods share a supercell and k-point that needn't have the host's symmetry. Where an unpaired electron has nearly equal orbitals to choose from, that can pick one or turn the dipole."], "host_crystal": {"space_group": "P6_3/m", "a_b_c_Å": {"HSE06": [7.598, 7.598, 2.903], "DD-r²SCAN": [7.566, 7.566, 2.892], "r²SCAN": [7.605, 7.605, 2.906]}, "volume_per_atom_Å3": {"HSE06": 10.36, "DD-r²SCAN": 10.24, "r²SCAN": 10.4}, "bulk_modulus_GPa": {"HSE06": 257, "DD-r²SCAN": 269, "r²SCAN": 254}, "elastic_constants_in_HSE06_GPa": {"C11": 439, "C12": 199, "C13": 116, "C33": 571, "C44": 109, "C66": 120}, "band_gap_eV": {"HSE06": 5.78, "DD-r²SCAN": 7.01, "r²SCAN": 4.99}, "gap_under_pressure_meV_per_GPa": {"HSE06": 13.8, "DD-r²SCAN": 14.1, "r²SCAN": 14.4}, "dipole_to_add_per_unit_charge_for_the_conduction_band_in_HSE06_eV": [-4.3, -4.3, 21.1, 0.0, 0.0, 0.0]}, "states": [{"charge": 2, "net_spin_μB": 1, "structure_in_HSE06": {"point_group_within_0.04_Å": "1", "in_words": "One Si has 1 N at 1.88 Å and 3 Si at 2.21 to 2.32 Å, and lies 0.63 Å from a site of N, which in the perfect crystal has 3 neighbours at a mean 1.73 Å. The host's other largest moves are Si by 0.49 Å, Si by 0.42 Å, Si by 0.40 Å and N by 0.40 Å. The largest moments, in μB, are 0.29 on Si and 0.16 on Si.", "nearest_atoms_Å": ["Si 0.00 0.00 0.00", "N 0.00 0.03 1.88", "Si -0.15 -2.11 -0.61", "Si -1.69 1.29 -0.61", "Si 2.03 0.94 -0.64"]}, "elastic_dipole_eV": {"HSE06": [29.7, 34.9, 4.0, 0.4, -1.3, -2.5], "DD-r²SCAN": [30.8, 36.2, 4.0, 0.4, -1.3, -2.7], "r²SCAN": [29.8, 35.0, 4.0, 0.3, -1.2, -2.3]}, "relaxation_volume_Å3": {"HSE06": 14.7, "DD-r²SCAN": 14.6, "r²SCAN": 14.9}, "relaxation_volume_with_the_Fermi_level_at_the_conduction_band_Å3": {"HSE06": 19.2, "DD-r²SCAN": 19.1, "r²SCAN": 19.5}, "slopes_of_the_formation_energy": {"meV_per_%_of_biaxial_strain": {"(0 0 1)": {"HSE06": -630, "DD-r²SCAN": -654, "r²SCAN": -632}}, "meV_per_%_of_strain_under_uniaxial_stress": {"[1 0 0]": {"HSE06": -145, "DD-r²SCAN": -150, "r²SCAN": -146}, "[1 1 0]": {"HSE06": -170, "DD-r²SCAN": -175, "r²SCAN": -173}, "[0 1 0]": {"HSE06": -231, "DD-r²SCAN": -241, "r²SCAN": -229}}}}, {"charge": 1, "net_spin_μB": 0, "structure_in_HSE06": {"point_group_within_0.1_Å": "3", "in_words": "One Si has 1 N at 1.93 Å and 3 Si at 2.18 Å, and lies 0.57 Å from a site of N, which in the perfect crystal has 3 neighbours at a mean 1.73 Å. The host's other largest moves are N by 0.40 Å, Si by 0.39 Å, Si by 0.39 Å and Si by 0.39 Å.", "nearest_atoms_Å": ["Si 0.00 0.00 0.00", "N 0.00 0.00 1.93", "Si -0.20 -2.10 -0.54", "Si -1.72 1.22 -0.54", "Si 1.92 0.88 -0.54"]}, "Bader_charges_and_volumes_in_HSE06": "Si +2.04 e and 7.7 Å³", "elastic_dipole_eV": {"HSE06": [34.1, 34.1, 3.6, 0.0, 0.0, 0.0], "DD-r²SCAN": [35.5, 35.5, 3.7, 0.0, 0.0, 0.0], "r²SCAN": [34.2, 34.2, 3.6, 0.0, 0.0, 0.0]}, "relaxation_volume_Å3": {"HSE06": 15.4, "DD-r²SCAN": 15.3, "r²SCAN": 15.6}, "relaxation_volume_with_the_Fermi_level_at_the_conduction_band_Å3": {"HSE06": 17.7, "DD-r²SCAN": 17.6, "r²SCAN": 17.9}, "slopes_of_the_formation_energy": {"meV_per_%_of_biaxial_strain": {"(0 0 1)": {"HSE06": -668, "DD-r²SCAN": -695, "r²SCAN": -669}}, "meV_per_%_of_strain_under_uniaxial_stress": {"[1 0 0], [1 1 0], [0 1 0]": {"HSE06": -193, "DD-r²SCAN": -200, "r²SCAN": -193}}}}, {"charge": -1, "net_spin_μB": 0, "structure_in_HSE06": {"point_group_within_0.1_Å": "m", "in_words": "One Si lies between the sites, with 3 Si at 2.13 to 2.17 Å. A site of N, which in the perfect crystal has 3 neighbours at a mean 1.73 Å, is empty, with 2 Si at 1.83 Å and 1 Si at 2.03 Å from its middle. The host's other largest moves are N by 0.32 Å, N by 0.32 Å and Si by 0.30 Å.", "nearest_atoms_Å": ["Si 0.55 -0.06 0.00", "Si -0.52 1.05 -1.53", "Si -0.52 1.05 1.53", "Si -0.38 -1.97 0.00", "N 0.41 -2.42 -1.54", "N 0.41 -2.42 1.54"]}, "elastic_dipole_eV": {"HSE06": [4.5, 29.8, 23.2, 0.0, 0.0, 4.6], "DD-r²SCAN": [4.5, 31.9, 24.2, 0.0, 0.0, 4.9], "r²SCAN": [4.5, 30.7, 23.1, 0.0, 0.0, 4.5]}, "relaxation_volume_Å3": {"HSE06": 11.9, "DD-r²SCAN": 12.0, "r²SCAN": 12.2}, "relaxation_volume_with_the_Fermi_level_at_the_conduction_band_Å3": {"HSE06": 9.6, "DD-r²SCAN": 9.7, "r²SCAN": 9.9}, "slopes_of_the_formation_energy": {"meV_per_%_of_biaxial_strain": {"(0 0 1)": {"HSE06": -248, "DD-r²SCAN": -268, "r²SCAN": -260}}, "meV_per_%_of_strain_under_uniaxial_stress": {"[1 0 0]": {"HSE06": 109, "DD-r²SCAN": 118, "r²SCAN": 111}, "[1 1 0]": {"HSE06": -219, "DD-r²SCAN": -234, "r²SCAN": -224}, "[0 1 0]": {"HSE06": -104, "DD-r²SCAN": -115, "r²SCAN": -112}}}}], "levels": [{"transition": "(+2/+1)", "notes": ["In r²SCAN it lies outside the gap."], "above_the_valence_band_eV": {"HSE06": 0.22, "DD-r²SCAN": 0.76, "r²SCAN": -0.24}, "growth_of_its_distance_from_the_valence_band_meV_per_GPa": {"HSE06": 4, "DD-r²SCAN": 5, "r²SCAN": 4}, "growth_of_its_distance_from_the_conduction_band_meV_per_GPa": {"HSE06": 9, "DD-r²SCAN": 9, "r²SCAN": 10}}, {"transition": "(+1/-1)", "notes": ["These charges' lowest forms are different centres, on unlike sites. So this level and its shifts hold only if the defect can move from one to the other."], "above_the_valence_band_eV": {"HSE06": 3.23, "DD-r²SCAN": 3.8, "r²SCAN": 2.57}, "growth_of_its_distance_from_the_valence_band_meV_per_GPa": {"HSE06": -11, "DD-r²SCAN": -10, "r²SCAN": -11}, "growth_of_its_distance_from_the_conduction_band_meV_per_GPa": {"HSE06": 25, "DD-r²SCAN": 25, "r²SCAN": 25}}], "agreement_of_the_methods": "Each of the defect's volumes and slopes has 3 methods. Of the 20 that aren't close to zero, they agree on every sign, and their range is a median 4% of the largest size. They agree on the order of the charges' volumes.", "series_in_HSE06": {"hydrostatic_pressure": {"volume_change_%": [-1.5, 0.0, 1.5], "pressure_GPa": [3.96, 0.0, -3.74], "band_gap_eV": [5.837, 5.784, 5.731], "charge_+2": {"change_in_formation_energy_meV": [354, 0, -352], "the_same_at_the_conduction_band_meV": [461, 0, -458], "mean_distance_from_Si_to_its_1_nearest_N_Å": [1.875, 1.878, 1.881]}, "charge_+1": {"change_in_formation_energy_meV": [372, 0, -369], "the_same_at_the_conduction_band_meV": [425, 0, -422], "mean_distance_from_Si_to_its_1_nearest_N_Å": [1.926, 1.931, 1.935]}, "charge_-1": {"change_in_formation_energy_meV": [278, 0, -288], "mean_distance_from_Si_to_its_3_nearest_Si_Å": [2.155, 2.158, 2.161]}, "(+2/+1)_above_the_valence_band_eV": [0.239, 0.221, 0.205], "(+1/-1)_between_different_centres_above_the_valence_band_eV": [3.179, 3.226, 3.266]}, "biaxial_strain_on_(0 0 1)": {"strain_%": [-2.0, -1.0, 0.0, 1.0, 2.0], "stress_GPa": [-12.24, -6.02, 0.0, 5.8, 11.34], "volume_change_per_unit_strain": 1.59, "band_gap_eV": [5.433, 5.61, 5.784, 5.918, 5.763], "rise_of_the_valence_top_beyond_its_mean_slope_meV": [2, 1, 0, 1, 4], "charge_+2": {"change_in_formation_energy_meV": [1213, 619, 0, -641, -1296], "the_same_at_the_conduction_band_meV": [511, 272, 0, -373, -1338], "mean_distance_from_Si_to_its_1_nearest_N_Å": [1.868, 1.873, 1.878, 1.882, 1.885]}, "charge_+1": {"change_in_formation_energy_meV": [1297, 659, 0, -676, -1364], "the_same_at_the_conduction_band_meV": [946, 486, 0, -542, -1385], "mean_distance_from_Si_to_its_1_nearest_N_Å": [1.916, 1.924, 1.931, 1.938, 1.941]}, "charge_-1": {"change_in_formation_energy_meV": [453, 237, 0, -254, -524], "mean_distance_from_Si_to_its_3_nearest_Si_Å": [2.153, 2.155, 2.158, 2.161, 2.166]}, "(+2/+1)_above_the_valence_band_eV": [0.305, 0.261, 0.221, 0.186, 0.153], "(+1/-1)_between_different_centres_above_the_valence_band_eV": [2.804, 3.014, 3.226, 3.437, 3.646]}, "uniaxial_stress_along_[1 0 0]_unless_another_is_named": {"strain_%": [-1.0, 0.0, 1.0], "stress_GPa": [-3.38, 0.0, 3.43], "volume_change_per_unit_strain": 0.46, "band_gap_eV": [5.732, 5.784, 5.831], "charge_+2": {"direction": ["[1 0 0]", null, "[0 1 0]"], "change_in_formation_energy_meV": [132, 0, -232], "the_same_at_the_conduction_band_meV": [28, 0, -138], "mean_distance_from_Si_to_its_1_nearest_N_Å": [1.877, 1.878, 1.88]}, "charge_+1": {"change_in_formation_energy_meV": [190, 0, -196], "the_same_at_the_conduction_band_meV": [138, 0, -149], "mean_distance_from_Si_to_its_1_nearest_N_Å": [1.928, 1.931, 1.933]}, "charge_-1": {"direction": ["[1 0 0]", null, "[1 1 0]"], "change_in_formation_energy_meV": [-113, 0, -219], "mean_distance_from_Si_to_its_3_nearest_Si_Å": [2.159, 2.158, 2.16]}, "(+2/+1)_above_the_valence_band_eV": [0.279, 0.221, 0.258], "(+1/-1)_between_different_centres_above_the_valence_band_eV": [3.074, 3.226, 3.214]}}, "run_times": ["HSE06 relaxation and search for lower states of the perfect supercell, in the DFT code (168 atoms): 25 s on one H200.", "HSE06 relaxation and search for lower states, in the DFT code, 3 runs (168 atoms): 23 to 29 s each on one H200.", "HSE06 relaxations and searches for lower states under strain of the perfect supercell, in the DFT code, 4 runs (168 atoms): 36 to 72 s each on one H200.", "HSE06 relaxations and searches for lower states under strain, in the DFT code, 3 runs (168 atoms): 119 to 152 s each on one H200.", "HSE06 relaxations and searches for lower states under strain of the perfect supercell, in the DFT code (168 atoms): 38 s on one H100.", "DD-r²SCAN relaxation and search for lower states of the perfect supercell, in the DFT code (168 atoms): 33 s on one H100.", "DD-r²SCAN relaxation and search for lower states, in the DFT code, 2 runs (168 atoms): 31 to 42 s each on one H200.", "DD-r²SCAN relaxation and search for lower states, in the DFT code (168 atoms): 38 s on one H100.", "r²SCAN relaxation and search for lower states of the perfect supercell, in the DFT code (168 atoms): 95 s on 8 vCPUs (AMD EPYC).", "r²SCAN relaxation and search for lower states, in the DFT code, 3 runs (168 atoms): 74 to 294 s each on 8 vCPUs (AMD EPYC)."]}